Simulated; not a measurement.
{"formula": "Pt3B", "space_group": "P222_1", "property": "Bader charges", "method": {"name": "r²SCAN, with Bader's analysis of the density", "program": "our DFT code", "known_error": "In our tests on over 100 crystals, our DFT code's and VASP's mean charges of an element differed by 0.01 e in the median, and by about 0.3 e at most, in perchlorates, where our DFT code's match a calculation with all the electrons."}, "notes": ["Sites are numbered by element in the order of the structure's list, and are given only where an element's atoms differ by 0.05 e or more.", "A Bader charge is not an oxidation state: in a salt it's usually smaller, and in an alloy it also counts how the atoms share the space.", "Our own script averages the atoms' charges, and gives any maximum of the density on a bond between two like atoms of a non-metal or metalloid to those atoms.", "Electrons between the atoms, as in an electride, count as an atom's unless the density has a maximum there.", "The values leave out spin–orbit coupling."], "values": {"mean_charges_e": {"Pt": -0.17, "B": 0.52}, "charges_of_unlike_sites_e": {"Pt1": -0.17, "Pt2": -0.15, "Pt3": -0.2}, "mean_basin_volumes_Å3": {"Pt": 16.5, "B": 5.6}}, "structure": {"cell": {"a": 3.828, "b": 7.262, "c": 3.966}, "sites": [["Pt", "2a", 0.2617, 0, 0], ["Pt", "2c", 0, 0.3475, 0.25], ["Pt", "2d", 0.5, 0.6475, 0.25], ["B", "2c", 0, 0.7833, 0.25]], "relaxed_in": "r²SCAN", "starting_structure": "a guess, made by putting other elements into another crystal's structure, and relaxing or resizing it with learned potentials"}, "ground_state": {"method": "r²SCAN", "program": "our DFT code", "energy_above_hull_meV_per_atom": 0, "magnetic_order": "none"}, "run_times": {"this_property": ["Our DFT code, r²SCAN single point with Bader charges (8 atoms, 800 k-points): 42 s on 4 vCPUs (AMD EPYC)."]}}